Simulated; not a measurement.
{"formula": "Ra2ScCmO6", "space_group": "Fm-3m", "property": "magnetic ordering temperature, exchange couplings and magnons", "method": {"name": "r²SCAN linear response, with a classical Monte Carlo", "program": "The DFT code and UppASD 6.0.2", "known_error": "Our tests had too few crystals with such spins to give its error, but a weak ferromagnet's temperature can be over ten times too high."}, "notes": ["These values belong to the calculated collinear order, which may well not be the real one, and another order would have others.", "The spins are turned slightly, with all the electrons free to relax, and the energy is mapped on E = −Σ J e·e over pairs of unit vectors, so a positive J favours parallel spins.", "The response is on a k-mesh of 512 points, with 112 empty bands and a smearing of 0.1 eV.", "The Curie–Weiss temperature is much rougher than an ordering temperature, and can have the wrong sign where couplings compete.", "The remaining notes are on the crystal's structure and ground state.", "Nearly all the compounds of Cm and Ra from which the hull is built are copies of like elements' compounds, so a missing competing phase is likelier than usual.", "A partly filled 5f shell has several states in r²SCAN, and a calculation can end in one that is up to 0.1 eV per atom above the lowest, with another gap and another ranking of the magnetic orders.", "The ground state's moments on curium are the spins alone, without the orbital moments that spin–orbit coupling brings. The real moments on curium, and their order, may be quite different, or they may vanish.", "r²SCAN can choose the wrong magnetic order in a metal."], "caution": "Some of these results are doubtful; see the notes after them.", "values": {"curie_temperature_K": null}, "structure": {"cell": {"a": 8.571}, "sites": [["Ra", "8c", 0.25, 0.25, 0.25], ["Sc", "4a", 0, 0, 0], ["Cm", "4b", 0.5, 0.5, 0.5], ["O", "24e", 0.2476, 0, 0]], "relaxed_in": "r²SCAN", "starting_structure": "a guess, made by putting other elements into another crystal's structure, with its cell estimated from like compounds, by learned potentials and a fit to DFT's volumes"}, "ground_state": {"method": "r²SCAN", "program": "dft", "energy_above_hull_meV_per_atom": 9, "magnetic_order": "ferromagnetic"}, "notes_on_the_results": {"notes": ["Because of the f moments of Cm, none of the figures below is given as a value.", "An oxide or a halide without a gap is often a false metal, whose couplings can be far from the real crystal's.", "In this calculation it is a metal. Its spins are Cm 4.99 μB, with what they induce around them. The moment on O (0.14 μB) counts as induced, and not as a spin. Spin–orbit coupling is left out, and the functional describes the f moments of Cm badly, so what follows may be far from the truth.", "The chief couplings in meV, each with the first atom's number of such neighbours: Cm–Cm +2.5 (4 at 6.06 Å), +1.6 (8 at 6.06 Å), +14.1 (4 at 8.57 Å), −2.9 (2 at 8.57 Å), −0.10 (4 at 12.12 Å), +0.02 (8 at 12.12 Å).", "All of one atom's couplings add up to: Cm +66.9 meV. The model fades them out between 7 and 14 Å, and each sum is of the faded ones, though the chief couplings are given whole. Pairs that the crystal's symmetry relates have different couplings in this order, which no Heisenberg model on a rigid lattice would give. One cause may be that the order strains the cell, so that the pairs' lengths differ from those listed by up to 0.08 Å. The couplings are therefore averaged, and then add up to: Cm +67.3 meV.", "In the model this order is stable against every small turn, so no spiral, canting or other order lies lower. That is for the averaged couplings. With those that were calculated, a small turn lowers this order's energy.", "In a classical Monte Carlo (UppASD) it orders at 224 K, against 260 K in mean field. The Curie–Weiss temperature is +260 K.", "Magnons, by UppASD's linear spin-wave theory without anisotropy: their band is 45 meV wide, and the stiffness D of ħω = Dq² is 272 meV Å². That is an exchange stiffness A of 3.5 pJ/m. The higher magnons would be broadened by the electrons' spin flips.", "The remaining notes are on the crystal's structure and ground state.", "A distortion to a lower symmetry strains the crystal by up to 1.0% and shifts atoms by up to 0.05 Å, which is averaged out in the structure that is given.", "r²SCAN puts the filled 5f levels of curium too high and the empty ones too low, which can close a gap, and then makes its magnetic order unreliable. Such salts are usually insulators, so the real crystal may well have a gap."]}, "run_times": {"this_property": ["r²SCAN single point (10 atoms, 5×5×5 k-mesh, spin-polarised, light settings): 32 s on 4 vCPUs (Intel Xeon).", "r²SCAN single point with exchange couplings (10 atoms, 8×8×8 k-mesh, spin-polarised): 7.8 min on 16 vCPUs (Intel Xeon).", "UppASD, classical Heisenberg Monte Carlo temperature scan with the model's ground state and spin waves (1 spin and 39 couplings per cell, supercells of some thousands of spins): 20 s on 16 vCPUs (AMD EPYC).", "Together these used 2.2 vCPU-hours."]}}